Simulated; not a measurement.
{"series": "Light impurities in hexagonal NbN, at Nb vacancies", "what_changes": "the guest", "about": "These values are gathered from the members' own records, and the series may have further members that aren't given here. A pair of members is compared in the methods that have both. The methods disagree on it if two put it in opposite orders, each by more than any stated margin, and it's otherwise too close to tell if one is within that margin. Signs are counted likewise. A percentage is null where the mean size is within the margin. Agreement between methods doesn't show that they're right.", "quantities": [{"quantity": "the static solution energy from the guest's element, with the removed atom going to its own pure element, in eV", "methods_and_checks": ["Calculated in VASP, in an ideal crystal, at r²SCAN's structures, which began from learned potentials' searches. The other methods are single points. We found no sound measurement for this sort of guest and host, so these values are unchecked."], "members": [{"member": "H", "note": "The guest's element is taken as H₂ gas.", "r²SCAN": 3.65, "r²SCAN+rVV10": 3.82, "PBEsol": 3.58, "RPBE": 3.24}, {"member": "B", "note": "The guest's element is taken as α-rhombohedral B.", "r²SCAN": 4.75, "r²SCAN+rVV10": 4.91, "PBEsol": 4.74, "RPBE": 4.25}, {"member": "C", "note": "The guest's element is taken as diamond, which is not its standard state. That vacancy isn't a plain one: with the guest a host atom leaves its site.", "r²SCAN": 6.71, "r²SCAN+rVV10": 6.88, "PBEsol": 6.63, "RPBE": 5.89}, {"member": "O", "note": "The guest's element is taken as O₂ gas.", "r²SCAN": 3.01, "r²SCAN+rVV10": 3.1, "PBEsol": 3.01, "RPBE": 2.81}, {"member": "F", "note": "The guest's element is taken as F₂ gas.", "r²SCAN": 1.35, "r²SCAN+rVV10": 1.44, "PBEsol": 1.64, "RPBE": 1.44}, {"member": "Cl", "note": "The guest's element is taken as Cl₂ gas. Its own record lists a doubt.", "r²SCAN": 6.86, "r²SCAN+rVV10": 6.76, "PBEsol": 6.43, "RPBE": 6.58}], "agreement": {"margin": 0.03, "all methods": {"on_each_member's_sign": {"agree": 6, "disagree": 0}, "on_each_pair's_order": {"agree": 14, "disagree": 1}}, "r²SCAN+rVV10 against r²SCAN": {"on_each_member's_sign": {"agree": 6, "disagree": 0}, "on_each_pair's_order": {"agree": 14, "disagree": 1}, "mean_difference": 0.0967, "mean_absolute_difference_as_percent_of_the_mean_size": 3.0, "mean_absolute_difference_in_changes_between_members_as_percent_of_their_mean_size": 4.2}, "PBEsol against r²SCAN": {"on_each_member's_sign": {"agree": 6, "disagree": 0}, "on_each_pair's_order": {"agree": 14, "disagree": 1}, "mean_difference": -0.05, "mean_absolute_difference_as_percent_of_the_mean_size": 3.3, "mean_absolute_difference_in_changes_between_members_as_percent_of_their_mean_size": 9.8}, "RPBE against r²SCAN": {"on_each_member's_sign": {"agree": 6, "disagree": 0}, "on_each_pair's_order": {"agree": 15, "disagree": 0}, "mean_difference": -0.353, "mean_absolute_difference_as_percent_of_the_mean_size": 8.7, "mean_absolute_difference_in_changes_between_members_as_percent_of_their_mean_size": 14.0}}}, {"quantity": "the static binding energy of an interstitial guest to the vacancy, positive where they attract, in eV", "methods_and_checks": ["Calculated in VASP, in an ideal crystal, at r²SCAN's structures, which began from learned potentials' searches. The other methods are single points. We found no sound measurement for this sort of guest and host, so these values are unchecked."], "members": [{"member": "H", "r²SCAN": 0.66, "r²SCAN+rVV10": 0.68, "PBEsol": 0.76, "RPBE": 0.67}, {"member": "B", "r²SCAN": 2.72, "r²SCAN+rVV10": 2.78, "PBEsol": 2.49, "RPBE": 2.39}, {"member": "C", "note": "That vacancy isn't a plain one: with the guest a host atom leaves its site.", "r²SCAN": 2.16, "r²SCAN+rVV10": 2.24, "PBEsol": 2.13, "RPBE": 1.97}, {"member": "O", "r²SCAN": 0.82, "r²SCAN+rVV10": 0.87, "PBEsol": 1.06, "RPBE": 0.93}, {"member": "F", "r²SCAN": 2.74, "r²SCAN+rVV10": 2.8, "PBEsol": 2.99, "RPBE": 2.78}, {"member": "Cl", "note": "Its own record lists a doubt.", "r²SCAN": 4.87, "r²SCAN+rVV10": 5.09, "PBEsol": 5.06, "RPBE": 4.54}], "agreement": {"margin": 0.03, "all methods": {"on_each_member's_sign": {"agree": 6, "disagree": 0}, "on_each_pair's_order": {"agree": 14, "disagree": 0, "too_close_to_tell": 1}}, "r²SCAN+rVV10 against r²SCAN": {"on_each_member's_sign": {"agree": 6, "disagree": 0}, "on_each_pair's_order": {"agree": 14, "disagree": 0, "too_close_to_tell": 1}, "mean_difference": 0.0817, "mean_absolute_difference_as_percent_of_the_mean_size": 3.5, "mean_absolute_difference_in_changes_between_members_as_percent_of_their_mean_size": 4.0}, "PBEsol against r²SCAN": {"on_each_member's_sign": {"agree": 6, "disagree": 0}, "on_each_pair's_order": {"agree": 14, "disagree": 0, "too_close_to_tell": 1}, "mean_difference": 0.0867, "mean_absolute_difference_as_percent_of_the_mean_size": 7.4, "mean_absolute_difference_in_changes_between_members_as_percent_of_their_mean_size": 12.1}, "RPBE against r²SCAN": {"on_each_member's_sign": {"agree": 6, "disagree": 0}, "on_each_pair's_order": {"agree": 14, "disagree": 0, "too_close_to_tell": 1}, "mean_difference": -0.115, "mean_absolute_difference_as_percent_of_the_mean_size": 7.2, "mean_absolute_difference_in_changes_between_members_as_percent_of_their_mean_size": 12.8}}}]}